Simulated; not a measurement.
{"property": "nucleation of a metal on a surface: a small cluster, flat against heaped", "metal": "Re", "atoms": 5, "substrate": "Ir(111)", "series": ["Re clusters on Ir(111), by the number of atoms", "Clusters of 5 atoms on Ir(111), by the metal", "Clusters of 5 Re atoms, by the substrate"], "slab": "The slab was cut from the bulk crystal, and its lowest 32 atoms are held. Its cell has 64 atoms.", "method": "Plane-wave PAW DFT, with a dipole correction, a 3×3 k-mesh and 0.15 eV of Gaussian smearing, from which the energies are extrapolated to none. r²SCAN+rVV10 (cutoff 570 eV) chose the structures. RPBE (420 eV) and PBEsol (420 eV) relaxed those again wherever they give a value, with no wider search. Each of these has its own lattice constant. In the DFT code each final energy had a search for lower electronic states with collinear spins, which doesn't try every magnetic order. There is no spin–orbit, zero-point or thermal term, and no vibrations were calculated. The free atom is in each method's lowest state, which needn't be the real atom's.", "search": "The learned potentials PET-MAD-S v1.6.0 and PET-OMat-S v1.0.0 (with D3) relaxed 200 random, grown and altered starts, and any that split or came within 4.3 Å of its periodic image was dropped. r²SCAN+rVV10 at 450 eV on a 2×2 k-mesh shifted off Γ began to relax 21 of their low structures, and went on with 3, of which 2 had the full settings. A potential also chose some of the relaxations' steps, but every structure here ends on DFT's own forces (at most 0.06 eV/Å, or 0.08 in the other relaxed methods).", "definitions": "A cluster is heaped if an atom sits on top of others, or stands over 1.2 Å above one and clearly further from the slab, so an upright one counts. Any other is called flat, and can be tilted, puckered or even three-dimensional. Either may be a saddle. One under which a bond of the slab has parted counts apart, as reacted. Reactions, alloying and defects weren't searched for. But for their difference, the energies are of the lower of flat and heaped, and a positive binding is a gain.", "known_errors": "This method missed our own marks against measurements. In r²SCAN+rVV10, dimers' binding on metals had a median error of 47% (0.09 eV; always guessing the measured median gives 34%), too strong in 6 of 14, with the right sign in 10 of 11 changes over 0.1 eV. Lone atoms' binding, nearly all on metals, had a median error of 26% (0.53 eV; always guessing the measured median gives 15%), too strong in 21 of 26, with the right sign in 48 of 62 changes over 0.1 eV. Whether the flat cluster of six is the lower gave the observed wetting in 50 of 59 pairs, and wrongly said 'wets' in 9 and 'does not wet' in 0, while guessing that metals alone are wetted gets 50. No nitride, silica or passivated face was among these. A search of twice the effort from another seed, on 25 random pairs of this sort, ended over 0.1 eV lower for 8 of 129 structures and as much higher for 1 (by at most 1.2 eV, or 11% of that one's binding against free atoms). It found 6 forms that the first hadn't, and missed 3. With a denser mesh (and a metal one layer thicker) or a wider sheet, the binding per atom of 12 clusters of four against free atoms moved by at most 0.09 eV (2%). Heaped less flat moved by at most 0.11 eV (10% of its mean size), but for one case whose new search missed the lowest heap, by 2.0 eV.", "energies_eV": {"heaped less flat, for the whole cluster (positive if flat is lower)": {"r²SCAN+rVV10": 0.57, "RPBE": 0.28, "PBEsol": 0.52}, "binding per atom, against lone adatoms": {"r²SCAN+rVV10": 1.01, "RPBE": 0.87, "PBEsol": 1.04}, "binding of the last atom, against a lone adatom": {"r²SCAN+rVV10": 1.58, "RPBE": 1.37, "PBEsol": 1.65}, "energy per atom over the bulk metal": {"r²SCAN+rVV10": 1.4, "RPBE": 1.29, "PBEsol": 1.43}, "binding per atom, against free atoms": {"r²SCAN+rVV10": 6.56, "RPBE": 5.75, "PBEsol": 7.35}, "binding against two clusters, of 3 and 2 atoms": {"r²SCAN+rVV10": 2.03, "RPBE": 1.75, "PBEsol": 2.08}}, "agreement_on_the_sign": {"heaped less flat, for the whole cluster (positive if flat is lower)": "all 3 methods agree", "binding per atom, against lone adatoms": "all 3 methods agree"}, "structures_in_r²SCAN+rVV10": {"surface_cell_ang": [[10.84, 0.0], [5.42, 9.39]], "flat": {"shape": "planar", "raised_atoms": 0, "distances_between_neighbours_ang": [2.47, 2.47, 2.53, 2.53, 2.54, 2.56, 2.56], "each_atom's_nearest_in_the_slab_ang": ["Ir 2.54, Ir 2.60, Ir 2.60", "Ir 2.54, Ir 2.56, Ir 2.56", "Ir 2.54, Ir 2.60, Ir 2.60", "Ir 2.49, Ir 2.52, Ir 2.69", "Ir 2.49, Ir 2.52, Ir 2.69"], "heights_over_the_clean_slab's_highest_atom_but_H_ang": [2.07, 2.03, 2.07, 2.08, 2.08], "largest_move_of_a_slab_atom_but_H_ang": 0.13, "bader_charge_e": 1.49, "atoms'_Hirshfeld_moments_muB": [0.3, -0.1, 0.3, 0.6, 0.6], "moment_of_the_cell_muB": 1.7, "work_function_eV": 4.52, "binding_within_the_cluster_lifted_off_and_frozen_eV": 13.71, "binding_of_that_frozen_cluster_to_the_slab_eV": 19.07, "distance_to_its_periodic_image_ang": 5.8, "atoms_from_its_middle_ang": ["Re 1.76 -0.45 0.00", "Re -0.80 -0.46 -0.04", "Re 0.49 1.75 0.00", "Re 0.54 -2.60 0.02", "Re -1.98 1.77 0.02"], "nearest_slab_atoms_ang": ["Ir 1.92 -2.10 -2.00", "Ir -0.86 2.71 -2.00", "Ir -0.92 -2.13 -1.98", "Ir -2.30 0.26 -1.98", "Ir 0.51 0.29 -2.08", "Ir 1.90 2.68 -1.97", "Ir 3.27 0.31 -1.97", "Ir -3.59 2.65 -1.96", "Ir 0.50 -4.43 -1.96"]}, "heaped": {"shape": "three-dimensional", "raised_atoms": 1, "distances_between_neighbours_ang": [2.44, 2.45, 2.47, 2.47, 2.48, 2.48, 2.52, 2.52], "each_atom's_nearest_in_the_slab_ang": ["Ir 4.11", "Ir 2.48, Ir 2.66, Ir 2.73", "Ir 2.49, Ir 2.64, Ir 2.70", "Ir 2.48, Ir 2.66, Ir 2.73", "Ir 2.49, Ir 2.64, Ir 2.70"], "heights_over_the_clean_slab's_highest_atom_but_H_ang": [3.85, 2.14, 2.08, 2.14, 2.08], "largest_move_of_a_slab_atom_but_H_ang": 0.15, "bader_charge_e": 1.44, "atoms'_Hirshfeld_moments_muB": [0.0, -0.3, 0.3, 0.3, -0.3], "moment_of_the_cell_muB": 0.0, "work_function_eV": 4.21, "binding_within_the_cluster_lifted_off_and_frozen_eV": 15.95, "binding_of_that_frozen_cluster_to_the_slab_eV": 16.27, "distance_to_its_periodic_image_ang": 7.5, "atoms_from_its_middle_ang": ["Re 0.00 0.04 1.39", "Re -1.22 -1.27 -0.32", "Re -1.23 1.25 -0.38", "Re 1.22 -1.27 -0.32", "Re 1.23 1.25 -0.38"], "nearest_slab_atoms_ang": ["Ir -1.37 -0.07 -2.49", "Ir 1.37 -0.07 -2.49", "Ir 0.00 2.39 -2.42", "Ir 0.00 -2.44 -2.37", "Ir 2.73 2.33 -2.34", "Ir -2.73 2.33 -2.34", "Ir 2.71 -2.39 -2.31", "Ir -2.71 -2.39 -2.31"]}}, "lone_adatom": {"binding_against_the_free_atom_eV": {"r²SCAN+rVV10": 5.55, "RPBE": 4.88, "PBEsol": 6.31}, "in_r²SCAN+rVV10": {"each_atom's_nearest_in_the_slab_ang": ["Ir 2.33, Ir 2.33, Ir 2.33"], "heights_over_the_clean_slab's_highest_atom_but_H_ang": [1.69], "largest_move_of_a_slab_atom_but_H_ang": 0.19, "bader_charge_e": 0.48, "atoms'_Hirshfeld_moments_muB": [0.0], "moment_of_the_cell_muB": 0.0, "work_function_eV": 4.76}}, "free_atom's_unpaired_electrons": {"r²SCAN+rVV10": 5.0, "RPBE": 5.0, "PBEsol": 5.0}, "bulk_metal_cohesive_energy_eV": {"r²SCAN+rVV10": 7.96, "RPBE": 7.04, "PBEsol": 8.79}, "clean_slab_in_r²SCAN+rVV10": {"work_function_eV": 5.57}, "other_runs": "Those of the lone adatom, the clean slab and the other references are in this pair's record of two atoms, and each smaller cluster's in its own.", "run_times": ["search for a cluster's structures on the learned potential PET-MAD-S v1.6.0 (69 atoms): 448 s on 8 vCPUs (Intel Xeon).", "search for a cluster's structures on the learned potential PET-OMat-S v1.0.0 (69 atoms): 451 s on 8 vCPUs (AMD EPYC).", "r²SCAN+rVV10 points of a first look at a cluster (first steps chosen on PET-MAD-S v1.6.0, corrected to them), in the DFT code, 10 runs (69 atoms): 23 to 43 s each on one H100.", "r²SCAN+rVV10 points of a first look at a cluster (first steps chosen on PET-OMat-S v1.0.0, corrected to them), in the DFT code, 11 runs (69 atoms): 21 to 27 s each on one H100.", "r²SCAN+rVV10 points that relax a cluster (first steps chosen on PET-OMat-S v1.0.0, corrected to them), in the DFT code (69 atoms): 28 s on one H100.", "r²SCAN+rVV10 points that relax a cluster (first steps chosen on PET-MAD-S v1.6.0, corrected to them), in the DFT code (69 atoms): 31 s on one H100.", "r²SCAN+rVV10 points that relax a cluster, with the search for lower states (first steps chosen on PET-MAD-S v1.6.0, corrected to them), in the DFT code (69 atoms): 91 s on one H100.", "r²SCAN+rVV10 points that relax a cluster, with the search for lower states (first steps chosen on PET-OMat-S v1.0.0, corrected to them), in the DFT code (69 atoms): 86 s on one H100.", "RPBE points that relax a cluster, with the search for lower states (first steps chosen on PET-MAD-S v1.6.0, corrected to them), in the DFT code (69 atoms): 43 s on one H100.", "PBEsol points that relax a cluster, with the search for lower states (first steps chosen on PET-MAD-S v1.6.0, corrected to them), in the DFT code (69 atoms): 31 s on one H100.", "r²SCAN+rVV10 single points of a cluster lifted off its slab, with the search for lower states, in the DFT code, 2 runs (5 atoms): 19 to 31 s each on one H100.", "RPBE points that relax a cluster, with the search for lower states (first steps chosen on PET-OMat-S v1.0.0, corrected to them), in the DFT code (69 atoms): 46 s on one H100.", "PBEsol points that relax a cluster, with the search for lower states (first steps chosen on PET-OMat-S v1.0.0, corrected to them), in the DFT code (69 atoms): 28 s on one H100."]}